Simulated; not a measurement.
{"property": "hyperfine couplings of a paramagnetic defect, as ESR and ENDOR would see them", "host": "bixbyite In₂O₃", "formula": "In2O3", "defect": "Re on a site of In", "symbol": "Re_In", "charge": 1, "spin_S": "3/2", "method": "HSE06 in the plane-wave PAW program VASP 6.6.1 (a patched build), in a supercell at a fixed spin. The starting structure and the spin came from an earlier search over sites, shapes and spins, in r²SCAN and HSE06 in our DFT code.", "no_result": "Its calculation didn't finish. So it has no couplings here, which says nothing of the real defect's.", "run_times": ["an HSE06 relaxation and hyperfine couplings in VASP, with no result as it passed its time limit: 60,004 s on 32 vCPUs (AMD EPYC)."]}